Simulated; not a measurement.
{"material": "amorphous As₁₈Si₅Se₆₃.₉Te₁₃.₁", "family": "chalcogenide glasses", "design": {"Ge": 0, "As": 18, "Sb": 0, "Si": 5, "Ga": 0, "chalcogens": {"Se": 83, "Te": 17}}, "nominal_atomic_percent": {"As": 18, "Si": 5, "Se": 63.91, "Te": 13.09}, "method": "One small cell of this glass, which a learned potential quenched from the melt. r²SCAN-D3 in the DFT code relaxed the atoms without spin, in a cell whose volume the potential had set, and HSE06 was run on the result. A gap lies between a cell's highest filled and lowest empty levels at Γ. The gap without tail states leaves about four orbitals per hundred atoms out of each band. The formation energy is from the elements' crystals, with no correction. The quench is many orders of magnitude faster than any real melt's, and the glass has no hydrogen or pores, so a deposited film may be denser or lighter. This composition may crystallise or unmix when it is really melted. In tests r²SCAN-D3 lowered the potential's resting cells by 20 to 75 meV/atom, so the potential's structures are approximate.", "check_against_measurements": "None of these values has been checked against measurements.", "atoms_in_the_cell": {"As": 14, "Se": 50, "Si": 4, "Te": 10}, "shows_crystalline_order": false, "formation_energy_ev_per_atom": -0.048, "r2scan_gap_ev": 1.24, "r2scan_gap_without_tail_states_ev": 1.601, "hse06_gap_ev": 1.73, "hse06_gap_without_tail_states_ev": 2.132, "relaxation": {"converged": true, "steps": 41, "energy_change_ev": -3.031, "largest_force_left_ev_per_angstrom": 0.039}, "structure_from_the_learned_potential": {"cubic_cell_side_angstrom": 13.515, "positions_angstrom": {"As": [[6.163, 2.201, 8.361], [9.763, 11.448, 9.913], [0.392, 10.212, 2.722], [13.137, 3.964, 7.121], [13.065, 11.057, 9.469], [9.028, 8.114, 1.289], [3.492, 13.106, 5.922], [1.034, 6.035, 10.501], [12.65, 2.876, 0.828], [8.122, 11.927, 6.978], [4.904, 3.466, 3.184], [8.884, 2.247, 5.34], [6.66, 12.959, 11.167], [0.839, 2.446, 11.19]], "Se": [[10.349, 2.851, 1.691], [2.022, 4.199, 7.474], [4.076, 10.441, 2.835], [0.471, 8.178, 4.013], [10.099, 12.766, 1.2], [3.929, 7.096, 4.907], [1.683, 11.245, 12.528], [8.856, 9.933, 2.882], [1.359, 4.494, 12.337], [1.982, 5.312, 2.303], [13.264, 0.916, 2.144], [3.293, 0.612, 8.131], [5.722, 3.904, 6.656], [13.195, 1.574, 7.61], [4.105, 4.863, 1.375], [6.686, 1.105, 5.307], [4.454, 1.317, 2.137], [11.561, 10.642, 11.312], [9.052, 13.356, 11.244], [4.66, 2.906, 10.151], [12.575, 9.08, 8.102], [6.269, 12.211, 13.425], [12.208, 11.346, 4.076], [12.217, 1.858, 12.203], [2.602, 10.169, 7.786], [11.488, 5.2, 4.162], [2.808, 12.92, 11.346], [6.249, 5.878, 7.837], [7.247, 3.649, 2.589], [8.226, 9.178, 12.766], [11.171, 6.904, 11.936], [6.453, 10.676, 10.352], [2.304, 1.256, 12.707], [1.659, 11.507, 6.079], [9.038, 9.84, 6.236], [2.276, 1.424, 4.858], [7.188, 12.377, 4.785], [11.57, 6.776, 5.912], [3.319, 8.653, 1.495], [11.406, 12.478, 8.455], [1.231, 8.22, 7.828], [10.522, 0.548, 4.766], [6.848, 7.211, 1.8], [13.266, 3.76, 4.682], [12.217, 9.574, 1.063], [0.615, 7.961, 11.917], [9.608, 1.84, 7.619], [4.207, 6.796, 8.656], [8.282, 3.118, 9.086], [2.495, 9.32, 11.414]], "Si": [[1.841, 1.968, 7.018], [10.841, 10.905, 2.309], [2.443, 7.377, 3.181], [11.022, 0.861, 2.55]], "Te": [[7.674, 5.886, 3.793], [8.999, 8.486, 8.416], [5.763, 11.181, 7.95], [4.672, 6.849, 11.18], [12.005, 5.472, 9.98], [9.425, 6.05, 7.152], [8.638, 7.0, 11.492], [5.236, 9.303, 4.796], [6.103, 4.482, 11.503], [6.699, 0.969, 1.035]]}}, "structure_relaxed_by_dft": {"cubic_cell_side_angstrom": 13.515, "positions_angstrom": {"As": [[6.428, 2.182, 8.43], [9.382, 11.556, 10.02], [0.424, 10.236, 2.6], [13.034, 3.938, 7.649], [12.737, 11.834, 9.702], [9.381, 7.657, 1.316], [3.689, 13.266, 5.93], [1.519, 6.742, 10.536], [12.922, 2.792, 0.792], [8.085, 11.632, 7.06], [4.832, 3.016, 2.86], [8.837, 2.434, 5.173], [5.977, 12.636, 11.417], [1.151, 2.948, 11.278]], "Se": [[10.581, 2.93, 1.495], [1.95, 4.152, 7.802], [4.787, 9.764, 3.496], [0.511, 8.126, 3.785], [10.023, 12.881, 1.28], [3.579, 6.635, 5.289], [0.965, 12.019, 12.841], [8.847, 9.783, 2.353], [1.081, 5.163, 12.319], [1.849, 5.239, 2.291], [13.322, 0.859, 2.22], [3.362, 0.548, 8.232], [5.681, 3.765, 6.694], [13.231, 1.485, 7.739], [3.784, 4.457, 1.178], [6.812, 0.98, 5.191], [4.275, 0.74, 2.124], [11.289, 11.001, 11.423], [8.231, 13.43, 10.993], [4.882, 2.687, 10.25], [12.369, 10.476, 7.711], [6.085, 11.492, 0.03], [12.148, 11.206, 4.018], [12.592, 1.983, 12.065], [2.543, 10.014, 7.197], [11.381, 5.044, 4.329], [2.529, 13.418, 11.674], [6.405, 5.864, 7.503], [7.084, 3.241, 2.029], [9.151, 8.599, 12.61], [11.355, 5.487, 11.147], [5.92, 10.477, 10.319], [2.64, 1.888, 12.929], [1.819, 11.764, 5.746], [8.716, 9.533, 6.059], [2.362, 1.56, 5.028], [7.39, 12.275, 4.835], [10.904, 7.166, 5.222], [3.963, 8.233, 1.908], [10.839, 12.972, 8.715], [0.491, 8.834, 7.31], [10.58, 0.822, 4.784], [7.081, 6.991, 1.33], [13.444, 4.535, 5.331], [12.288, 9.766, 0.877], [0.62, 8.726, 11.536], [9.666, 2.274, 7.482], [4.501, 6.509, 8.875], [8.356, 3.378, 9.193], [2.106, 10.019, 13.109]], "Si": [[1.867, 1.942, 7.231], [10.823, 10.909, 2.183], [2.543, 7.165, 3.332], [11.08, 0.97, 2.533]], "Te": [[7.068, 5.504, 3.373], [8.783, 8.295, 8.395], [5.622, 11.115, 7.894], [5.443, 6.736, 11.183], [12.599, 7.004, 9.472], [9.588, 5.977, 7.099], [8.997, 6.492, 11.157], [5.746, 8.095, 5.201], [6.283, 4.088, 11.759], [6.664, 13.447, 1.523]]}}, "run_times": ["a learned potential's quench at 0.5 K/ps in LAMMPS, 4 melts to a run, 4 runs (399 to 401 atoms): 4,193 to 4,306 s each on 4 vCPUs (Intel Xeon).", "a learned potential's quench of 6 small cells in LAMMPS (78 atoms): 222 s on 4 vCPUs (AMD EPYC).", "r²SCAN-D3 relaxation, 6 runs (77 to 80 atoms): 267 to 848 s each on 16 vCPUs (AMD EPYC, Intel Xeon).", "r²SCAN-D3 single point, 6 runs (77 to 80 atoms): 11 to 21 s each on 16 vCPUs (AMD EPYC, Intel Xeon).", "HSE06 single point, 6 runs (77 to 80 atoms): 30 to 79 s each on 16 vCPUs (AMD EPYC, Intel Xeon)."]}